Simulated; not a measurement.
{"formula": "La2P3N7", "space_group": "C2/c", "property": "lattice thermal conductivity", "of": {"temperature_K": 300}, "method": {"name": "the phonons' Boltzmann equation with three-phonon, four-phonon and isotope scattering, and wave-like tunnelling between branches, on forces from r²SCAN", "program": "The DFT code, phono3py 4.13 and FourPhonon 1.3, with our own scripts for the force constants", "known_error": "In our test of r²SCAN near 300 K on 44 crystals that are bonded in three dimensions, it lay typically 13% above single crystals' measured values and 50% above polycrystals', and one in ten was off by a factor of 2."}, "notes": ["The conductivity is a mean over directions, for the perfect lattice as it is at 0 K, whether or not that survives to this temperature.", "The force constants were fitted to the forces in 70 randomly displaced supercells, with Born charges found by perturbation theory with r²SCAN.", "The strongest bonds set the cubic forces' share, which says little of a loosely held atom.", "The carriers' medians are weighted by the heat that each mode carries, and that of the free path needn't be the product of the other two. These medians follow whichever modes still carry the heat, so more scattering can raise them.", "Branches are counted from the lowest at each wavevector.", "The phonons' mesh has 250 wavevectors, and a listed mode's share of the heat is that of all its equivalent wavevectors together. The modes nearest Γ also stand for the longer waves that the mesh misses, so their shares, and those of the lowest frequencies, depend on the mesh.", "Tunnelling between branches is in the conductivity, and is left out of the shares of the heat and of the medians.", "The crystal is taken as perfectly ordered, and any mixing of its elements on one kind of site, as in a solid solution, would usually lower the conductivity, and greatly if their masses differ widely.", "Wavevectors q are in the reciprocal axes of the conventional cell.", "The remaining notes are on the crystal's structure and ground state.", "The gap in r²SCAN is typically 20 to 30% too narrow, by our tests."], "structure": {"cell": {"a": 7.851, "b": 10.39, "c": 7.82, "beta": 111.1}, "sites": [["La", "8f", 0.2264, 0.042, 0.4787], ["P", "4e", 0, 0.7436, 0.25], ["P", "8f", 0.1145, 0.273, 0.1338], ["N", "4e", 0, 0.3445, 0.25], ["N", "8f", 0.0293, 0.3472, 0.9303], ["N", "8f", 0.107, 0.1212, 0.1336], ["N", "8f", 0.177, 0.163, 0.7713]], "relaxed_in": "r²SCAN", "starting_structure": "a guess, made by putting other elements into another crystal's structure, and relaxing or resizing it with learned potentials"}, "values": {"conductivity_W_per_m_K": 15, "conductivity_by_axis_W_per_m_K": {"a": 15, "b": 14, "c": 17}, "principal_conductivities_W_per_m_K": [14, 15, 17], "isotopically_pure_conductivity_W_per_m_K": 15, "conductivity_in_100_nm_grains_W_per_m_K": 7.6, "conductivity_by_axis_within_one_100_nm_grain_W_per_m_K": {"a": 8.8, "b": 4.6, "c": 9.7}, "frequency_below_which_heat_is_carried_in_100_nm_grains_cm-1": {"50%": 103, "90%": 483}, "percent_of_heat_by_the_lowest_three_branches_in_100_nm_grains": 50, "lattice_thermal_diffusivity_mm2_per_s": 7.3, "isochoric_heat_capacity_MJ_per_m3_K": 2.08, "heat_carriers": {"median_free_path_nm": 140, "median_speed_km_per_s": 3.8, "median_lifetime_ps": 27, "percent_of_heat_capacity_that_carries_half_the_heat": 0.59}, "frequency_below_which_heat_is_carried_cm-1": {"50%": 73, "90%": 332}, "percent_of_heat_by_frequency_cm-1": {"0 to 50": 27, "50 to 100": 45, "100 to 150": 6, "150 to 200": 4, "200 to 250": 3, "250 to 300": 3, "300 to 350": 2, "350 to 400": 1, "400 to 450": 1, "450 to 500": 2, "over 500": 5}, "percent_of_heat_by_branch": {"1": 21, "2": 25, "3": 28, "4": 1, "5": 1, "6": 0, "7 to 72": 23}, "modes_that_carry_the_most_heat": [{"branch": 3, "at": "q = (0, 1/5, 0)", "equivalent_wavevectors": 2, "frequency_cm-1": 46, "speed_km_per_s": 7.1, "lifetime_ps": 190, "percent_of_heat": 9.6}, {"branch": 2, "at": "q = (1/5, 1/5, 0)", "equivalent_wavevectors": 4, "frequency_cm-1": 49, "speed_km_per_s": 4.4, "lifetime_ps": 68, "percent_of_heat": 3.1}, {"branch": 2, "at": "q = (0, 1/5, 1/5)", "equivalent_wavevectors": 4, "frequency_cm-1": 50, "speed_km_per_s": 4.4, "lifetime_ps": 64, "percent_of_heat": 3.0}, {"branch": 3, "at": "q = (0, 0, 1/5)", "equivalent_wavevectors": 2, "frequency_cm-1": 72, "speed_km_per_s": 6.9, "lifetime_ps": 38, "percent_of_heat": 2.7}, {"branch": 3, "at": "q = (1/5, 0, 0)", "equivalent_wavevectors": 2, "frequency_cm-1": 73, "speed_km_per_s": 6.8, "lifetime_ps": 36, "percent_of_heat": 2.5}, {"branch": 3, "at": "q = (0, 1/5, 1/5)", "equivalent_wavevectors": 4, "frequency_cm-1": 79, "speed_km_per_s": 6.2, "lifetime_ps": 25, "percent_of_heat": 2.3}, {"branch": 1, "at": "q = (1/5, 1/5, −1/5)", "equivalent_wavevectors": 4, "frequency_cm-1": 53, "speed_km_per_s": 4.2, "lifetime_ps": 51, "percent_of_heat": 2.2}, {"branch": 3, "at": "q = (1/5, 1/5, 0)", "equivalent_wavevectors": 4, "frequency_cm-1": 78, "speed_km_per_s": 6.2, "lifetime_ps": 24, "percent_of_heat": 2.2}], "heat_capacity_weighted_anharmonic_linewidth_percent_of_frequency": 0.85, "cubic_forces_at_classical_thermal_displacements_percent_of_harmonic": 12, "four_phonon_percent_of_heat_carrying_phonons_scattering": 3, "tunnelling_percent_of_conductivity": 3}, "ground_state": {"method": "r²SCAN", "program": "dft", "energy_above_hull_meV_per_atom": 0, "magnetic_order": "none"}, "notes_on_the_results": {"notes": ["The direction of the lowest principal value lies along b.", "The conductivity would be 3% higher without four-phonon scattering, and unchanged in the relaxation-time approximation.", "Our own correction for the longest sound waves, which phono3py's mesh samples poorly, gives 17% of the conductivity.", "The grains' walls are taken to scatter every phonon. The conductivity in grains includes 0.44 W/(m K) of tunnelling, which was calculated again with the walls' scattering added to the modes' widths. The values by axis within one grain include tunnelling.", "By the fitted force constants, the lowest optical mode at Γ is 107 cm⁻¹, moving the atoms mostly along c, with 99% of its kinetic energy on La; and the lowest mode of the waves that double the cell, at q = (0, 0, 1/2), is 81 cm⁻¹, moving the atoms mostly along a, with 81% of its kinetic energy on La and 10% on N. A mode can be low because its atoms are heavy, so these shares needn't show which atom is held most loosely.", "A separate calculation of its harmonic spectrum, by frozen waves, found no imaginary mode at its own wavevectors."]}, "run_times": {"this_property": ["Drawing of randomly displaced supercells: 3 s on 4 vCPUs (AMD EPYC).", "r²SCAN single point, 74 runs: from 5 s (72 atoms, 4 k-points) to 33 s (120 atoms, 2×2×2 k-mesh) on 16 vCPUs (AMD EPYC), summing to 17 min.", "r²SCAN DFPT permittivity and Born charges with their ground state (24 atoms, 36 k-points, further k-points of its own for the field's response): 21 s on 16 vCPUs (AMD EPYC).", "phono3py and FourPhonon, phonon Boltzmann transport with three-phonon scattering and randomly sampled four-phonon processes, after a fit of force constants to given forces (24 atoms, 250 three-phonon q-points): 12 min on 16 vCPUs (AMD EPYC).", "Together these used 7.8 vCPU-hours."]}}